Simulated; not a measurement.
{"series": "On α-PdCl₂(110), one Pd atom takes one THF after another", "what_changes": "their number", "about": "These values are gathered from the members' own records, and the series may have further members that aren't given here. A pair of members is compared in the methods that have both. The methods disagree on it if two put it in opposite orders, each by more than any stated margin, and it's otherwise too close to tell if one is within that margin. Signs are counted likewise. A percentage is null where the mean size is within the margin. Agreement between methods doesn't show that they're right.", "quantities": [{"quantity": "the energy to take up the last ligand, in eV", "methods_and_checks": ["A model of a step in thermal atomic layer etching. Materials and reagents are varied systematically, so this pair needn't be a known or workable etch. Each value is the energy of its equation's right side less the left, so a large positive one is a very unfavourable step. What isn't in square brackets is a gas. Each gas is the one written molecule, though some would condense or form dimers, as those of Al and Ga do strongly. Plane-wave PAW DFT, with no zero-point terms. Learned potentials proposed the structures, r²SCAN+rVV10 converged them, and any other method is a single point on those. RPBE has no dispersion term, so can put a state that dispersion binds, as it does a large adsorbed molecule, far too high. This sort of step hasn't been checked against measurements on surfaces. With two or more ligands on the atom, one search alone can miss a far lower form. "], "members": [{"member": "1", "note": "[surface] + THF → [Pd with 1 THF]. THF is tetrahydrofuran. By a learned potential, the surface with 1 THF on its Pd atom is metastable by about 0.6 eV.", "r²SCAN+rVV10": -0.08, "HSE06-D3(BJ)": 0.06, "rev-vdW-DF2": -0.02, "RPBE": 0.57}, {"member": "2", "note": "[Pd with 1 THF] + THF → [Pd with 2 THF]. THF is tetrahydrofuran. By a learned potential, the surface with 2 THF on its Pd atom is metastable by about 0.7 eV.", "r²SCAN+rVV10": -0.7, "HSE06-D3(BJ)": -0.56, "rev-vdW-DF2": -0.6, "RPBE": 0.35}], "agreement": {"margin": 0.03, "all methods but RPBE": {"on_each_member's_sign": {"agree": 1, "disagree": 1}, "on_each_pair's_order": {"agree": 1, "disagree": 0}}, "all methods": {"on_each_member's_sign": {"agree": 0, "disagree": 2}, "on_each_pair's_order": {"agree": 1, "disagree": 0}}, "HSE06-D3(BJ) against r²SCAN+rVV10": {"on_each_member's_sign": {"agree": 1, "disagree": 1}, "on_each_pair's_order": {"agree": 1, "disagree": 0}, "mean_difference": 0.14, "mean_absolute_difference_as_percent_of_the_mean_size": 35.9, "mean_absolute_difference_in_changes_between_members_as_percent_of_their_mean_size": 0.0}, "rev-vdW-DF2 against r²SCAN+rVV10": {"on_each_member's_sign": {"agree": 1, "disagree": 0, "too_close_to_tell": 1}, "on_each_pair's_order": {"agree": 1, "disagree": 0}, "mean_difference": 0.08, "mean_absolute_difference_as_percent_of_the_mean_size": 20.5, "mean_absolute_difference_in_changes_between_members_as_percent_of_their_mean_size": 6.5}, "RPBE against r²SCAN+rVV10": {"on_each_member's_sign": {"agree": 0, "disagree": 2}, "on_each_pair's_order": {"agree": 1, "disagree": 0}, "mean_difference": 0.85, "mean_absolute_difference_as_percent_of_the_mean_size": 217.9, "mean_absolute_difference_in_changes_between_members_as_percent_of_their_mean_size": 64.5}}}, {"quantity": "the energy for the atom to leave with its ligands, in eV", "methods_and_checks": ["A model of a step in thermal atomic layer etching. Materials and reagents are varied systematically, so this pair needn't be a known or workable etch. Each value is the energy of its equation's right side less the left, so a large positive one is a very unfavourable step. What isn't in square brackets is a gas. Each gas is the one written molecule, though some would condense or form dimers, as those of Al and Ga do strongly. Plane-wave PAW DFT, with no zero-point terms. Learned potentials proposed the structures, r²SCAN+rVV10 converged them, and any other method is a single point on those. RPBE has no dispersion term, so can put a state that dispersion binds, as it does a large adsorbed molecule, far too high. This sort of step hasn't been checked against measurements on surfaces. With two or more ligands on the atom, one search alone can miss a far lower form. "], "members": [{"member": "1", "note": "[Pd with 1 THF] → [vacancy] + PdCl₂(THF). By a learned potential, the surface with 1 THF on its Pd atom is metastable by about 0.6 eV. In r²SCAN+rVV10 the vacancy can heal by 1.3 eV.", "r²SCAN+rVV10": 4.05, "HSE06-D3(BJ)": 4.31, "rev-vdW-DF2": 3.45, "RPBE": 1.07}, {"member": "2", "note": "[Pd with 2 THF] → [vacancy] + PdCl₂(THF)₂. By a learned potential, the surface with 2 THF on its Pd atom is metastable by about 0.7 eV. In r²SCAN+rVV10 the vacancy can heal by 1.3 eV.", "r²SCAN+rVV10": 3.43, "HSE06-D3(BJ)": 3.69, "rev-vdW-DF2": 2.93, "RPBE": 0.16}], "agreement": {"margin": 0.03, "all methods but RPBE": {"on_each_member's_sign": {"agree": 2, "disagree": 0}, "on_each_pair's_order": {"agree": 1, "disagree": 0}}, "all methods": {"on_each_member's_sign": {"agree": 2, "disagree": 0}, "on_each_pair's_order": {"agree": 1, "disagree": 0}}, "HSE06-D3(BJ) against r²SCAN+rVV10": {"on_each_member's_sign": {"agree": 2, "disagree": 0}, "on_each_pair's_order": {"agree": 1, "disagree": 0}, "mean_difference": 0.26, "mean_absolute_difference_as_percent_of_the_mean_size": 7.0, "mean_absolute_difference_in_changes_between_members_as_percent_of_their_mean_size": 0.0}, "rev-vdW-DF2 against r²SCAN+rVV10": {"on_each_member's_sign": {"agree": 2, "disagree": 0}, "on_each_pair's_order": {"agree": 1, "disagree": 0}, "mean_difference": -0.55, "mean_absolute_difference_as_percent_of_the_mean_size": 14.7, "mean_absolute_difference_in_changes_between_members_as_percent_of_their_mean_size": 16.1}, "RPBE against r²SCAN+rVV10": {"on_each_member's_sign": {"agree": 2, "disagree": 0}, "on_each_pair's_order": {"agree": 1, "disagree": 0}, "mean_difference": -3.12, "mean_absolute_difference_as_percent_of_the_mean_size": 83.6, "mean_absolute_difference_in_changes_between_members_as_percent_of_their_mean_size": 46.8}}}, {"quantity": "the energy of the whole removal from this site, in eV", "methods_and_checks": ["A model of a step in thermal atomic layer etching. Materials and reagents are varied systematically, so this pair needn't be a known or workable etch. Each value is the energy of its equation's right side less the left, so a large positive one is a very unfavourable step. What isn't in square brackets is a gas. Each gas is the one written molecule, though some would condense or form dimers, as those of Al and Ga do strongly. Plane-wave PAW DFT, with no zero-point terms. Learned potentials proposed the structures, r²SCAN+rVV10 converged them, and any other method is a single point on those. RPBE has no dispersion term, so can put a state that dispersion binds, as it does a large adsorbed molecule, far too high. This sort of step hasn't been checked against measurements on surfaces. With two or more ligands on the atom, one search alone can miss a far lower form. "], "members": [{"member": "1", "note": "[surface] + THF → [vacancy] + PdCl₂(THF). In r²SCAN+rVV10 the vacancy can heal by 1.3 eV.", "r²SCAN+rVV10": 3.98, "HSE06-D3(BJ)": 4.36, "rev-vdW-DF2": 3.44, "RPBE": 1.64}, {"member": "2", "note": "[surface] + 2 THF → [vacancy] + PdCl₂(THF)₂. In r²SCAN+rVV10 the vacancy can heal by 1.3 eV.", "r²SCAN+rVV10": 2.65, "HSE06-D3(BJ)": 3.19, "rev-vdW-DF2": 2.32, "RPBE": 1.09}], "agreement": {"margin": 0.03, "all methods but RPBE": {"on_each_member's_sign": {"agree": 2, "disagree": 0}, "on_each_pair's_order": {"agree": 1, "disagree": 0}}, "all methods": {"on_each_member's_sign": {"agree": 2, "disagree": 0}, "on_each_pair's_order": {"agree": 1, "disagree": 0}}, "HSE06-D3(BJ) against r²SCAN+rVV10": {"on_each_member's_sign": {"agree": 2, "disagree": 0}, "on_each_pair's_order": {"agree": 1, "disagree": 0}, "mean_difference": 0.46, "mean_absolute_difference_as_percent_of_the_mean_size": 13.9, "mean_absolute_difference_in_changes_between_members_as_percent_of_their_mean_size": 12.0}, "rev-vdW-DF2 against r²SCAN+rVV10": {"on_each_member's_sign": {"agree": 2, "disagree": 0}, "on_each_pair's_order": {"agree": 1, "disagree": 0}, "mean_difference": -0.435, "mean_absolute_difference_as_percent_of_the_mean_size": 13.1, "mean_absolute_difference_in_changes_between_members_as_percent_of_their_mean_size": 15.8}, "RPBE against r²SCAN+rVV10": {"on_each_member's_sign": {"agree": 2, "disagree": 0}, "on_each_pair's_order": {"agree": 1, "disagree": 0}, "mean_difference": -1.95, "mean_absolute_difference_as_percent_of_the_mean_size": 58.8, "mean_absolute_difference_in_changes_between_members_as_percent_of_their_mean_size": 58.6}}}, {"quantity": "the energy of the whole removal from the bulk crystal, in eV", "methods_and_checks": ["A model of a step in thermal atomic layer etching. Materials and reagents are varied systematically, so this pair needn't be a known or workable etch. Each value is the energy of its equation's right side less the left, so a large positive one is a very unfavourable step. What isn't in square brackets is a gas. Each gas is the one written molecule, though some would condense or form dimers, as those of Al and Ga do strongly. Plane-wave PAW DFT, with no zero-point terms. Learned potentials proposed the structures, r²SCAN+rVV10 converged them, and any other method is a single point on those. RPBE has no dispersion term, so can put a state that dispersion binds, as it does a large adsorbed molecule, far too high. This sort of step hasn't been checked against measurements on surfaces. With two or more ligands on the atom, one search alone can miss a far lower form. "], "members": [{"member": "1", "note": "[Pd's share of the crystal] + THF → PdCl₂(THF).", "r²SCAN+rVV10": 1.68, "HSE06-D3(BJ)": 1.82, "rev-vdW-DF2": 1.5, "RPBE": 0.75}, {"member": "2", "note": "[Pd's share of the crystal] + 2 THF → PdCl₂(THF)₂.", "r²SCAN+rVV10": 0.36, "HSE06-D3(BJ)": 0.65, "rev-vdW-DF2": 0.39, "RPBE": 0.19}], "agreement": {"margin": 0.03, "all methods but RPBE": {"on_each_member's_sign": {"agree": 2, "disagree": 0}, "on_each_pair's_order": {"agree": 1, "disagree": 0}}, "all methods": {"on_each_member's_sign": {"agree": 2, "disagree": 0}, "on_each_pair's_order": {"agree": 1, "disagree": 0}}, "HSE06-D3(BJ) against r²SCAN+rVV10": {"on_each_member's_sign": {"agree": 2, "disagree": 0}, "on_each_pair's_order": {"agree": 1, "disagree": 0}, "mean_difference": 0.215, "mean_absolute_difference_as_percent_of_the_mean_size": 21.1, "mean_absolute_difference_in_changes_between_members_as_percent_of_their_mean_size": 11.4}, "rev-vdW-DF2 against r²SCAN+rVV10": {"on_each_member's_sign": {"agree": 2, "disagree": 0}, "on_each_pair's_order": {"agree": 1, "disagree": 0}, "mean_difference": -0.075, "mean_absolute_difference_as_percent_of_the_mean_size": 10.3, "mean_absolute_difference_in_changes_between_members_as_percent_of_their_mean_size": 15.9}, "RPBE against r²SCAN+rVV10": {"on_each_member's_sign": {"agree": 2, "disagree": 0}, "on_each_pair's_order": {"agree": 1, "disagree": 0}, "mean_difference": -0.55, "mean_absolute_difference_as_percent_of_the_mean_size": 53.9, "mean_absolute_difference_in_changes_between_members_as_percent_of_their_mean_size": 57.6}}}]}